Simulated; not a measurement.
{"formula": "In2Zr3OF12", "space_group": "R-3m", "property": "orbital make-up of the electronic states", "method": {"name": "r²SCAN, with Löwdin's projections of the states", "program": "our DFT code", "known_error": "In our tests on 61 crystals, our DFT code and VASP agreed within 0.05 eV on a centre and 1 point on a share nine times in ten, but another choice of orbitals often changes a share by 10 to 60% of itself, and typically moves a centre by 0.1 eV, or by 0.3 for an early metal's d and 0.7 for a metal's p."}, "notes": ["Our DFT code projects the states on free atoms' orbitals, made orthogonal by Löwdin's method, and our own script averages over energy, so counts and shares are approximate.", "A shell's centre is the mean energy of the middle 80% of its filled states, over all its element's atoms, and its marks are the means around their 10% and 90% points. Its count includes its share of the bonds, so a formally empty shell has one too.", "What a shell has below the lowest energy that is counted, as in the 2s bands of N, O and F, is left out, so its count can be short.", "Energies are from the valence-band top, and states are counted down to −12 eV, or −17 for In 5s. A shell may have gaps between its marks, so its centre is a mean and needn't be a level. Weight in a distant band can pull a mark far out, and the centre too.", "The shares of the highest filled and the lowest empty state are means over any states that are degenerate with them. Those within 0.3 eV can differ, since a flatter band nearby can outweigh that state.", "The rest of the states lies in shells that aren't named, such as most elements' outer s, or in no orbital, as between the atoms. Most metals' empty p shells aren't projected on, so their neighbours' counts and shares take in part of that weight.", "These states are calculated without spin–orbit coupling, which would split In 5p.", "The remaining notes are on the crystal's structure and ground state.", "The gap of a halide in r²SCAN is typically 25 to 35% too narrow, by our tests."], "values": {"filled_shells": {"In 5s": {"electrons_per_atom": 1.9, "centre_eV": -1.22, "lower_mark_eV": -5.4, "upper_mark_eV": -0.1}, "In 5p": {"electrons_per_atom": 0.4, "centre_eV": -4.77, "lower_mark_eV": -6.4, "upper_mark_eV": -1.8}, "Zr 4d": {"electrons_per_atom": 1.5, "centre_eV": -5.91, "lower_mark_eV": -6.8, "upper_mark_eV": -3.7}, "O 2p": {"electrons_per_atom": 4.9, "centre_eV": -3.58, "lower_mark_eV": -6.1, "upper_mark_eV": -2.8}, "F 2p": {"electrons_per_atom": 5.6, "centre_eV": -4.85, "lower_mark_eV": -6.5, "upper_mark_eV": -3.5}}, "shares_within_0.3_eV_of_the_valence_band_top_percent": {"In 5s": 79, "F 2p": 16, "Zr 4d": 1, "In 5p": 1, "the rest": 3}, "shares_within_0.3_eV_of_the_conduction_band_bottom_percent": {"Zr 4d": 87, "F 2p": 8, "In 5p": 3, "the rest": 1}, "shares_of_the_highest_filled_state_percent": {"In 5s": 78, "F 2p": 18, "Zr 4d": 1, "In 5p": 1, "the rest": 2}, "shares_of_the_lowest_empty_state_percent": {"Zr 4d": 91, "F 2p": 5, "In 5p": 3, "the rest": 1}}, "structure": {"cell": {"a": 7.725, "c": 29.891}, "sites": [["In", "3a", 0, 0, 0], ["In", "3b", 0, 0, 0.5], ["In", "6c", 0, 0, 0.1453], ["Zr", "18h", 0.151, 0.849, 0.2731], ["O", "6c", 0, 0, 0.2886], ["F", "18f", 0.3509, 0, 0], ["F", "18h", 0.1116, 0.8884, 0.5947], ["F", "18h", 0.1424, 0.8576, 0.2058], ["F", "18h", 0.1657, 0.8343, 0.9253]], "relaxed_in": "r²SCAN", "starting_structure": "a guess, made by putting other elements into another crystal's structure, and relaxing or resizing it with learned potentials"}, "ground_state": {"method": "r²SCAN", "program": "our DFT code", "energy_above_hull_meV_per_atom": 0, "magnetic_order": "none"}, "run_times": {"this_property": ["Our DFT code, r²SCAN single point with density of states (36 atoms, 4×4×4 k-mesh, 9×9×9 k-mesh for the density of states): 59 s on 16 vCPUs (AMD EPYC)."]}}